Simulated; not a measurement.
{"step": "CCHCHCC* → CCHCHC* + C*", "face": "Ru(0001)", "method": "r²SCAN+rVV10 single points in two plane-wave PAW programs, our DFT code and VASP 6.6.1 (at 600 eV, mostly on its GW or hard potentials, with real-space projectors and from a rough start in RPBE), on a saddle and the minima on its two sides, as rev-vdW-DF2 made them from a learned potential's path. They share the slab of 64 atoms, the k-mesh and the smearing. Both values are without spin, so that they can be compared. rev-vdW-DF2 found no moment at the saddle, though r²SCAN may have a lower, magnetic state. The minima needn't be the lowest states of the reactants and products, and a star marks what is adsorbed. This tests the programs, and says nothing of the functional's own error.", "bonded": {"before": "C to 3 Ru (×2); C to 2 Ru; C to 1 Ru (×2)", "top": "C to 3 Ru (×3); C to 1 Ru (×2)", "after": "C to 3 Ru (×3); C to 1 Ru (×2)"}, "top_above_the_minimum_before_it_eV": {"our DFT code": 0.871, "VASP": 0.868, "difference": "0.003 eV, 0.3% of their mean size"}, "top_above_the_minimum_after_it_eV": {"our DFT code": 1.574, "VASP": 1.574, "difference": "0.000 eV, 0.0% of their mean size"}, "run_times": ["r²SCAN+rVV10 single point on a slab in our DFT code, with a search for lower electronic states, 3 runs (71 atoms): 170 to 197 s each on 16 vCPUs (AMD EPYC)."]}